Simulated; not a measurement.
{"material": "P-4m2 InGaP₂(100) [zincblende (110)] on F-43m GaP(110)", "family": "junctions of semiconductors and insulators", "design": {"substrate": "GaP", "film": "InGaP2", "fit": 1}, "method": "One abrupt interface between two stoichiometric slabs in vacuum, at 0 K, with the film strained to the substrate. Indices are on the axes of each space group's standard setting. Each crystal was relaxed beforehand in r²SCAN+rVV10 in VASP. The learned potential PET-MAD ranked its faces and endings, and with D3 chose the arrangement, and but for magnetic metals and some other magnets set the film's thinning and inner displacements and each slab's far face, which DFT holds as they are. r²SCAN+rVV10 in our DFT code (PAW, 480 eV, dipole correction) relaxed up to 6 Å on each side of the interface, and the same atoms of each slab alone, for up to three pairs of endings. The values are those of the pair with the highest work of separation less the cost of its two cuts, which is the potential's less what the bare slabs gain in DFT. Band edges are those of the unstrained bulk crystals in HSE06, plus any spin–orbit shift from r²SCAN in VASP, lined up by the atoms' potentials in each slab's middle, and followed to the interface along any field there.", "check_against_measurements": {"summary": "The valence offsets were compared with published measurements on 103 pairs, whatever face was measured, and the conduction offsets on 40, many of them derived from measured gaps. They were 0.91 and 0.93 eV off (root mean square). Half of the valence offsets were within 0.38 eV, but 19 missed by over 1 eV, and the worst by 3.9 eV. Sorted afterwards, those with a face that is said to be made neutral by a partly filled plane, or with a warning of a field, did no better than predicting no change, and those with a gap of over 6 eV were about 1.2 eV off. The work and the dipole are unchecked. About a fifth of the library was added after this comparison: most of its magnets, ordered alloys and semimetals, every crystal of over 24 atoms, and those with Pr, Nd or a noble gas.", "properties": {"valence offset": {"bar": "missed, with a mean error in a change of 0.92 eV, against a bar of 0.35 and 1.76 for predicting no change", "least_change_taken_as_resolved": "0.95 eV"}, "conduction offset": {"bar": "missed, with a mean error in a change of 0.70 eV, against a bar of 0.35 and 1.42 for predicting no change", "least_change_taken_as_resolved": "0.95 eV"}}}, "known_limit": "Our DFT code often warns that a k-mesh, which is shifted off Γ, lacks the crystal's symmetry. For 107 bulk crystals with that warning, the HSE06 gaps were within 0.1 eV of VASP's. Its effect on the slabs is untested.", "warnings": ["Under this face, InGaP₂'s ordered cell has planes with unlike shares of In and Ga, where a random alloy's are alike. So its bare levels and the values belong to this ordering and ending, and needn't be the alloy's.", "InGaP₂ is a small ordered cell, which stands for a crystal whose mixed atoms are usually disordered. Its gap and band edges may differ from a random one's by a few tenths of an eV.", "Nothing tests how far the two crystals would react in time, or whether this interface could be grown. Other faces, endings or oxygen contents can give very different values."], "substrate": {"formula": "GaP", "space_group": "F-43m", "lattice_lengths_A": [5.434, 5.434, 5.434], "face": "(110)", "cells_in_the_ending": 1, "outer_planes_before_relaxing": "GaP, GaP at 1.9 Å", "on_the_relaxed_bare_face": "each element's outermost atom lies at a depth of 0.0 Å for P and 0.6 Å for Ga", "hse06_gap_eV": 2.21, "r2scan_rvv10_gap_without_spin_orbit_coupling_eV": 1.79, "spin_orbit_coupling_included": true, "bare_ionisation_energy_eV": 5.75, "bare_electron_affinity_eV": 3.54}, "film": {"formula": "InGaP2", "space_group": "P-4m2", "lattice_lengths_A": [3.985, 3.985, 5.709], "face": "(100)", "cells_in_the_ending": 1, "outer_planes_before_relaxing": "GaP, InP at 2.0 Å", "on_the_relaxed_bare_face": "each element's outermost atom lies at a depth of 0.0 Å for P, 0.8 Å for Ga and 2.2 Å for In", "note": "The lattice lengths are the unstrained crystal's, and the bare levels the strained film's.", "hse06_gap_eV": 1.78, "r2scan_rvv10_gap_without_spin_orbit_coupling_eV": 1.39, "spin_orbit_coupling_included": true, "bare_ionisation_energy_eV": 5.67, "bare_electron_affinity_eV": 3.88}, "fit": "1 cell of InGaP₂(100) on 1 of GaP(110), with [010] along [1-10], in 20.9 Å² and 44 atoms; the film is strained by −3.6% and −4.8% in the plane and +3.3% along its normal", "values": {"valence_offset_eV": 0.21, "conduction_offset_eV": -0.22, "work_of_separation_J_per_m2": 2.02, "shortest_distance_across_A": 2.33, "interface_dipole_eV": 0.12, "alignment": "straddling (type I), with the lower conduction edge in InGaP₂ and the higher valence edge in InGaP₂"}, "standard_errors": {"work_of_separation_J_per_m2": 0.03, "valence_offset_eV": 0.02, "conduction_offset_eV": 0.02, "interface_dipole_eV": 0.21, "shortest_distance_across_A": 0.01}, "definitions": {"valence_offset_eV": "The film's valence edge less the substrate's.", "conduction_offset_eV": "The film's conduction edge less the substrate's.", "work_of_separation_J_per_m2": "The energy to part the interface into two relaxed slabs, with the film still strained.", "shortest_distance_across_A": "The shortest distance between an atom of the substrate and one of the film.", "interface_dipole_eV": "How far joining raises the film's levels against the substrate's, from where a common vacuum level puts them.", "standard_errors": "Rough allowances for tied endings, a field in a slab, charge in r²SCAN's bands or a semimetal's gap on the k-mesh. They aren't statistical, and leave out the method's own error."}, "search": ["the learned potential PET-MAD, with D3's dispersion, relaxed 32 placings of 2 pairs of endings, and has a work of separation of 1.98 J/m² for this one", "GaP ends, before relaxing and in one cell of its face, in GaP, GaP at 1.9 Å", "InGaP₂ ends, before relaxing and in one cell of its face, in GaP, InP at 2.0 Å", "InGaP₂'s indices are on its ordered cell's axes, and its (100) is the (110) face of its parent zincblende"], "other_endings": ["in the same DFT with InGaP₂ ending in InP, GaP at 2.0 Å, which ranks 0.06 J/m² behind: valence offset +0.17 eV, conduction offset −0.26 eV, dipole −0.30 eV and work of separation 1.96 J/m², with a bare ionisation energy of 5.28 eV for InGaP₂ and P–Ga nearest across (its joined cell's furthest atom, of P, moved 0.09 Å)", "another pair of endings ties with the first, in this ranking or in the potential's alone, so its values could have come first"], "bonding": "shortest distance across 2.33 Å (P–Ga, the film's atom first); contacts within 1.17 times their covalent radii and 0.7 Å of both atoms' shortest: P–Ga 4.8 per nm² at 2.33 Å, Ga–P 4.8 per nm² at 2.36 Å", "structure": {"cell_A": [[3.843, 0.0, 0.0], [0.0, 5.434, 0.0], [0.0, 0.0, 56.0]], "symbols": "Ga P Ga P Ga P Ga P Ga P Ga P Ga P Ga P Ga P Ga P In P Ga P In P Ga P In P Ga P In P Ga P In P Ga P In P Ga P", "substrate_atoms": 20, "positions_from_the_learned_potential_A": [[1.92, 2.34, 7.51], [3.84, 1.2, 6.91], [3.84, 0.0, 8.96], [1.92, 4.08, 9.04], [1.92, 2.7, 10.97], [3.84, 1.34, 10.93], [0.0, 0.0, 12.87], [1.92, 4.08, 12.87], [1.92, 2.72, 14.79], [0.0, 1.36, 14.79], [0.0, 0.0, 16.71], [1.92, 4.08, 16.71], [1.92, 2.72, 18.63], [0.0, 1.36, 18.63], [0.0, 5.43, 20.54], [1.92, 4.07, 20.56], [1.92, 2.71, 22.48], [3.84, 1.36, 22.45], [0.0, 5.42, 24.34], [1.92, 4.08, 24.4], [3.84, 5.0, 48.53], [1.92, 3.59, 49.09], [1.92, 2.67, 46.89], [0.0, 1.36, 46.83], [0.0, 5.38, 44.76], [1.92, 3.82, 44.79], [1.92, 2.66, 42.72], [3.84, 1.37, 42.73], [3.84, 5.4, 40.67], [1.92, 3.84, 40.67], [1.92, 2.66, 38.61], [3.84, 1.37, 38.61], [3.84, 5.4, 36.55], [1.92, 3.84, 36.55], [1.92, 2.66, 34.49], [3.84, 1.37, 34.5], [3.84, 5.4, 32.44], [1.92, 3.84, 32.44], [1.92, 2.66, 30.4], [3.84, 1.36, 30.38], [0.0, 5.41, 28.3], [1.92, 3.85, 28.36], [1.92, 2.69, 26.31], [3.84, 1.37, 26.22]], "relaxed_positions_A": [[1.92, 2.34, 7.51], [3.84, 1.2, 6.91], [3.84, 0.0, 8.96], [1.92, 4.08, 9.04], [1.92, 2.7, 10.97], [3.84, 1.34, 10.93], [0.0, 0.0, 12.87], [1.92, 4.08, 12.87], [1.92, 2.72, 14.79], [0.0, 1.36, 14.79], [0.0, 0.0, 16.71], [1.92, 4.08, 16.71], [1.92, 2.72, 18.63], [0.0, 1.36, 18.63], [0.0, 5.43, 20.54], [1.92, 4.07, 20.56], [1.92, 2.71, 22.48], [3.84, 1.36, 22.45], [0.0, 5.42, 24.34], [1.92, 4.08, 24.4], [3.84, 5.0, 48.53], [1.92, 3.59, 49.09], [1.92, 2.67, 46.89], [0.0, 1.36, 46.83], [0.0, 5.38, 44.76], [1.92, 3.82, 44.79], [1.92, 2.66, 42.72], [3.84, 1.37, 42.73], [3.84, 5.4, 40.67], [1.92, 3.84, 40.67], [1.92, 2.66, 38.61], [3.84, 1.37, 38.61], [3.84, 5.4, 36.55], [1.92, 3.84, 36.55], [1.92, 2.66, 34.49], [3.84, 1.37, 34.5], [3.84, 5.4, 32.44], [1.92, 3.84, 32.44], [1.92, 2.66, 30.4], [3.84, 1.36, 30.38], [0.0, 5.41, 28.3], [1.92, 3.85, 28.36], [1.92, 2.69, 26.31], [3.84, 1.37, 26.22]], "largest_force_eV_per_A": 0.059}, "run_times": ["structure search with the learned potential PET-MAD and D3 (44 atoms): 81 s on 16 vCPUs (Intel Xeon).", "r²SCAN+rVV10 potentials and edges of a bulk crystal in our DFT code, 2 runs (2 to 4 atoms): 3 to 5 s each on 16 vCPUs (AMD EPYC).", "HSE06 band edges of a bulk crystal in our DFT code, 2 runs (2 to 4 atoms): 8 s each on 16 vCPUs (AMD EPYC, Intel Xeon).", "r²SCAN+rVV10 relaxation of a slab in our DFT code, 5 runs (20 to 44 atoms): 22 to 39 s each on 16 vCPUs (AMD EPYC).", "r²SCAN+rVV10 single point of a slab in our DFT code, 5 runs (20 to 44 atoms): 10 to 36 s each on 16 vCPUs (AMD EPYC, Intel Xeon)."]}